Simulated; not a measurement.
{"material": "P6₃/m Ti₃Se₄(11-20) on P2₁2₁2₁ BaGeO₃(001)", "family": "metals on semiconductors and insulators", "design": {"substrate": "BaGeO3", "film": "Ti3Se4", "fit": 1}, "method": "One abrupt interface between two stoichiometric slabs in vacuum, at 0 K, with the film strained to the substrate. Indices are on the axes of each space group's standard setting. Each crystal was relaxed beforehand in r²SCAN+rVV10 in VASP. The learned potential PET-MAD ranked its faces and endings, and with D3 chose the arrangement, and but for magnetic metals and some other magnets set the film's thinning and inner displacements and each slab's far face, which DFT holds as they are. r²SCAN+rVV10 in our DFT code (PAW, 480 eV, dipole correction) relaxed up to 6 Å on each side of the interface, and the same atoms of each slab alone, for up to three pairs of endings. The values are those of the pair with the highest work of separation less the cost of its two cuts, which is the potential's less what the bare slabs gain in DFT. Band edges are those of the unstrained bulk crystals in HSE06, plus any spin–orbit shift from r²SCAN in VASP, lined up by the atoms' potentials in each slab's middle, and followed to the interface along any field there.", "check_against_measurements": {"summary": "The barriers were compared with published measurements on 249 pairs, whatever face was measured and with a pair's two barriers related by its measured gap, and were 0.45 eV off for electrons and 0.53 for holes (root mean square), with the largest misses on wide gaps. Their differences between two substrates under one metal beat predicting none, though for electrons only narrowly without the gaps of over 5 eV, but those between two metals on one substrate didn't: they were 0.44 eV off against 0.38, though 70% of those measured at 0.2 eV or more had the right sign. The works were compared with those of 62 pairs, mostly from liquid drops on ceramics or glass and then raised by 28% (the median by which the solid metals' calculated surface energies exceed their liquids' measured surface tensions), and were 0.76 J/m² too high on average, most of all on nitrides, SiC and diamond, and their differences were worse than predicting none (1.04 against 0.54 J/m²). The dipole is unchecked. Where two metals' barriers were calculated to differ by 0.65 eV or more, the measured difference was typically a third of that, so a ranking of metals is the calculation's, and may not hold in real contacts. The 25 electron barriers that were calculated at 0.6 eV or less, with 1.5 eV or more for holes, were 0.5 eV too low on average. About a fifth of the library was added after this comparison: most of its magnets, ordered alloys and semimetals, every crystal of over 24 atoms, and those with Pr, Nd or a noble gas. Eleven electron barriers with those metals, seven of them Cr's, were then 0.77 eV off, or 0.43 without Cr on BN, which was 2.2 eV too low. Three more were stopped unfinished.", "properties": {"electron barrier": {"bar": "missed, with an error in a change of substrate of 0.63 eV, against a bar of 0.40 and 1.31 for predicting no change", "least_change_taken_as_resolved": "0.65 eV"}, "hole barrier": {"bar": "missed, with an error in a change of substrate of 0.80 eV, against a bar of 0.40 and 1.71 for predicting no change", "least_change_taken_as_resolved": "0.8 eV"}}, "failed": {"a barrier's change between two metals on one substrate": "an error of 0.44 eV, against a bar of 0.40 and 0.38 for predicting no change", "work of separation": "an error in a change of 1.04 J/m², against a bar of 0.45 and 0.54 for predicting no change"}}, "known_limit": "Against measurements of liquid metals on crystals with a gap, this method's works of separation did worse than predicting no change. They are those of ideal, clean faces, and can be many times the measured ones, above all on diamond, SiC and nitrides.", "warnings": ["Nothing tests how far the two crystals would react in time, or whether this interface could be grown. Other faces, endings or oxygen contents can give very different values."], "substrate": {"formula": "BaGeO3", "space_group": "P2_12_12_1", "lattice_lengths_A": [4.594, 5.7, 12.793], "face": "(001)", "cells_in_the_ending": 1, "outer_planes_before_relaxing": "O, Ba at 0.5 Å, GeO at 1.2 Å, O at 1.6 Å", "on_the_relaxed_bare_face": "each element's outermost atom lies at a depth of 0.0 Å for O, 0.4 Å for Ba and 1.1 Å for Ge", "hse06_gap_eV": 5.51, "r2scan_rvv10_gap_without_spin_orbit_coupling_eV": 4.32, "spin_orbit_coupling_included": true, "bare_ionisation_energy_eV": 6.62, "bare_electron_affinity_eV": 1.11}, "film": {"formula": "Ti3Se4", "space_group": "P6_3/m", "lattice_lengths_A": [9.857, 9.857, 3.568], "face": "(11-20)", "cells_in_the_ending": 1, "outer_planes_before_relaxing": "Se, Ti at 0.8 Å, TiSe at 1.2 Å, TiSe₂ at 1.9 Å (the cut goes through a plane of Se₂, and leaves it partly filled, with Se)", "on_the_relaxed_bare_face": "each element's outermost atom lies at a depth of 0.0 Å for Se and 1.1 Å for Ti", "note": "The lattice lengths are the unstrained crystal's, and the bare levels the strained film's.", "bare_work_function_eV": 4.45}, "fit": "2 cells of Ti₃Se₄(11-20) on 5 of BaGeO₃(001), with [0001] along [110], in 130.9 Å² and 234 atoms; the film is strained by +4.9% and +2.4% in the plane and −2.2% along its normal", "values": {"electron_barrier_eV": 1.16, "hole_barrier_eV": 4.34, "work_of_separation_J_per_m2": 0.58, "shortest_distance_across_A": 1.95, "interface_dipole_eV": 2.18}, "standard_errors": {}, "definitions": {"electron_barrier_eV": "The substrate's conduction edge less the Fermi level.", "hole_barrier_eV": "The Fermi level less the substrate's valence edge.", "work_of_separation_J_per_m2": "The energy to part the interface into two relaxed slabs, with the film still strained.", "shortest_distance_across_A": "The shortest distance between an atom of the substrate and one of the film.", "interface_dipole_eV": "How far joining raises the film's levels against the substrate's, from where a common vacuum level puts them."}, "search": ["the learned potential PET-MAD, with D3's dispersion, relaxed 32 placings, and has a work of separation of 0.62 J/m² for this one", "BaGeO₃ ends, before relaxing and in one cell of its face, in O, Ba at 0.5 Å, GeO at 1.2 Å, O at 1.6 Å", "Ti₃Se₄ ends, before relaxing and in one cell of its face, in Se, Ti at 0.8 Å, TiSe at 1.2 Å, TiSe₂ at 1.9 Å (the cut goes through a plane of Se₂, and leaves it partly filled, with Se)"], "other_endings": [], "bonding": "shortest distance across 1.95 Å (Ti–O, the film's atom first); contacts within 1.17 times their covalent radii and 0.7 Å of both atoms' shortest: Ti–O 2.3 per nm² at 1.95–2.00 Å, Se–Ba 5.3 per nm² at 3.17–3.86 Å, Ti–Ba 2.3 per nm² at 3.47–4.07 Å", "structure": {"cell_A": [[4.594, 5.7, 0.0], [-13.781, 11.4, 0.0], [0.0, 0.0, 46.08]], "symbols": "O Ba O Ge O O Ge O Ba O O Ba O Ge O O Ge O Ba O O Ba O Ge O O Ge O Ba O O Ba O Ge O O Ge O Ba O O Ba O Ge O O Ge O Ba O O Ba O Ge O O Ge O Ba O O Ba O Ge O O Ge O Ba O O Ba O Ge O O Ge O Ba O O Ba O Ge O O Ge O Ba O O Ba O Ge O O Ge O Ba O O Ba O Ge O O Ge O Ba O O Ba O Ge O O Ge O Ba O O Ba O Ge O O Ge O Ba O O Ba O Ge O O Ge O Ba O O Ba O Ge O O Ge O Ba O Se Ti Ti Se Se Ti Se Se Ti Se Se Ti Ti Se Se Ti Ti Se Se Ti Se Se Ti Se Se Ti Ti Se Se Ti Ti Se Se Ti Se Se Ti Se Se Ti Ti Se Se Ti Ti Se Se Ti Se Se Ti Se Se Ti Ti Se Se Ti Ti Se Se Ti Se Se Ti Se Se Ti Ti Se Se Ti Ti Se Se Ti Se Se Ti Se Se Ti Ti Se", "substrate_atoms": 150, "positions_from_the_learned_potential_A": [[-12.7, 10.94, 6.59], [-5.88, 12.41, 6.99], [-8.11, 13.7, 7.52], [-8.4, 15.39, 7.71], [-10.2, 9.71, 8.05], [-7.91, 15.83, 9.41], [-10.72, 10.26, 9.67], [-5.83, 11.97, 9.76], [-8.19, 13.2, 10.48], [-10.38, 9.2, 10.98], [-8.02, 12.04, 12.85], [-10.23, 10.37, 13.33], [-7.99, 14.85, 13.98], [-7.7, 13.15, 14.13], [-5.92, 13.05, 14.45], [-8.21, 12.6, 15.77], [-5.4, 12.5, 16.09], [-10.29, 10.8, 16.24], [-7.93, 15.28, 16.9], [-5.72, 13.61, 17.37], [-12.59, 10.72, 19.26], [-5.95, 12.29, 19.59], [-8.16, 13.59, 20.28], [-8.47, 15.27, 20.45], [-10.18, 9.22, 21.3], [-8.02, 15.77, 22.11], [-10.91, 10.18, 22.61], [-5.88, 11.93, 22.22], [-8.36, 13.15, 23.12], [-11.1, 9.38, 24.16], [-3.52, 10.94, 6.59], [-1.29, 6.71, 6.99], [-3.52, 8.0, 7.52], [-3.81, 9.69, 7.71], [-1.01, 9.71, 8.05], [-3.31, 10.13, 9.41], [-1.53, 10.26, 9.67], [-1.24, 6.27, 9.76], [-3.6, 7.5, 10.48], [-1.19, 9.2, 10.98], [-3.42, 6.34, 12.85], [-5.63, 4.67, 13.33], [-3.4, 9.15, 13.98], [-3.11, 7.45, 14.13], [-1.32, 7.35, 14.45], [-3.62, 6.9, 15.77], [-0.81, 6.8, 16.09], [-5.69, 5.1, 16.24], [-3.34, 9.58, 16.9], [-1.13, 7.91, 17.37], [-3.31, 10.53, 19.44], [-1.15, 6.76, 19.75], [-3.39, 7.76, 20.7], [-3.66, 9.46, 20.73], [-0.89, 9.48, 21.21], [-3.19, 10.04, 22.4], [-1.42, 10.25, 22.71], [-1.14, 6.28, 22.86], [-3.49, 7.28, 23.46], [-1.11, 9.38, 24.22], [-8.11, 10.94, 6.59], [-5.88, 6.71, 6.99], [-8.11, 8.0, 7.52], [-8.4, 9.69, 7.71], [-5.61, 9.71, 8.05], [-7.91, 10.13, 9.41], [-6.13, 10.26, 9.67], [-5.83, 6.27, 9.76], [-8.19, 7.5, 10.48], [-5.78, 9.2, 10.98], [-3.42, 12.04, 12.85], [-5.63, 10.37, 13.33], [-7.99, 9.15, 13.98], [-7.7, 7.45, 14.13], [-5.92, 7.35, 14.45], [-8.21, 6.9, 15.77], [-5.4, 6.8, 16.09], [-5.69, 10.8, 16.24], [-7.93, 9.58, 16.9], [-5.72, 7.91, 17.37], [-8.32, 10.64, 19.42], [-5.76, 6.65, 19.7], [-8.11, 7.8, 20.3], [-8.51, 9.44, 20.62], [-5.46, 9.48, 20.95], [-7.82, 9.88, 22.24], [-6.09, 10.24, 22.42], [-5.75, 6.24, 22.65], [-8.21, 7.18, 22.97], [-5.56, 9.41, 23.88], [1.08, 5.24, 6.59], [-10.48, 12.41, 6.99], [1.07, 2.3, 7.52], [0.78, 3.98, 7.71], [-10.2, 15.41, 8.05], [1.28, 4.43, 9.41], [3.06, 4.56, 9.67], [-10.43, 11.97, 9.76], [1.0, 1.8, 10.48], [-10.38, 14.9, 10.98], [-12.61, 12.04, 12.85], [3.55, 4.67, 13.33], [1.2, 3.45, 13.98], [-12.29, 13.15, 14.13], [-10.51, 13.05, 14.45], [-12.81, 12.6, 15.77], [-10.0, 12.5, 16.09], [3.49, 5.1, 16.24], [1.26, 3.88, 16.9], [-10.31, 13.61, 17.37], [1.11, 5.05, 19.25], [-10.56, 12.45, 19.67], [1.02, 2.28, 20.5], [0.76, 3.98, 20.55], [-10.24, 15.43, 20.72], [1.31, 4.58, 22.15], [3.1, 4.49, 22.44], [-10.44, 11.82, 22.53], [1.05, 1.78, 23.39], [-10.45, 14.6, 23.53], [-3.52, 5.24, 6.59], [3.3, 6.71, 6.99], [1.07, 8.0, 7.52], [-3.81, 3.98, 7.71], [-1.01, 4.01, 8.05], [-3.31, 4.43, 9.41], [-1.53, 4.56, 9.67], [3.35, 6.27, 9.76], [1.0, 7.5, 10.48], [-1.19, 3.5, 10.98], [1.17, 6.34, 12.85], [-1.04, 4.67, 13.33], [-3.4, 3.45, 13.98], [1.49, 7.45, 14.13], [-1.32, 1.65, 14.45], [0.98, 6.9, 15.77], [-0.81, 1.1, 16.09], [-1.1, 5.1, 16.24], [-3.34, 3.88, 16.9], [-1.13, 2.21, 17.37], [-3.61, 4.98, 19.38], [3.35, 6.7, 19.69], [1.23, 7.93, 20.56], [-3.72, 3.91, 20.72], [-1.01, 4.25, 20.84], [-3.22, 4.53, 22.34], [-1.39, 4.6, 22.58], [3.49, 6.15, 22.68], [1.29, 7.4, 23.3], [-1.02, 3.23, 23.53], [-10.05, 13.01, 39.49], [-12.34, 12.52, 38.35], [-10.1, 10.71, 38.12], [-2.45, 6.76, 38.25], [1.16, 3.72, 38.19], [-0.69, 5.3, 37.38], [-7.58, 11.01, 37.68], [-11.37, 11.71, 36.23], [-3.81, 5.51, 36.43], [-6.07, 7.4, 36.32], [-1.87, 3.9, 35.76], [-8.84, 12.02, 35.7], [-6.17, 9.85, 35.44], [-8.71, 9.56, 34.71], [-3.02, 7.23, 34.62], [-5.58, 6.98, 33.87], [-2.95, 4.78, 33.56], [-9.72, 12.75, 33.39], [-5.65, 9.4, 32.96], [-7.78, 11.17, 32.86], [-0.54, 5.18, 32.75], [-4.32, 5.91, 31.71], [-10.87, 11.32, 31.6], [0.79, 1.69, 31.5], [-8.92, 9.73, 31.08], [-1.91, 6.31, 30.9], [0.72, 4.13, 30.58], [-1.82, 3.83, 29.89], [-9.98, 12.98, 29.78], [-12.49, 12.64, 29.03], [-9.73, 10.64, 28.76], [-2.8, 7.07, 28.59], [1.23, 3.68, 28.12], [-0.94, 5.43, 28.08], [-7.2, 10.76, 28.29], [-11.15, 11.59, 26.79], [-4.11, 5.63, 27.13], [-5.93, 7.15, 26.25], [-2.3, 4.27, 26.2], [-8.6, 11.63, 26.51], [-5.88, 9.8, 25.71], [-8.35, 9.35, 25.33], [-7.75, 15.86, 39.49], [-10.04, 15.37, 38.35], [-7.81, 13.56, 38.12], [-0.16, 9.61, 38.25], [3.45, 6.57, 38.19], [1.61, 8.15, 37.38], [-5.28, 13.86, 37.68], [-9.08, 14.56, 36.23], [-1.52, 8.36, 36.43], [-3.78, 10.25, 36.32], [0.43, 6.75, 35.76], [-6.54, 14.87, 35.7], [-3.88, 12.7, 35.44], [-6.41, 12.41, 34.71], [-0.73, 10.08, 34.62], [-3.28, 9.83, 33.87], [-0.65, 7.63, 33.56], [-7.43, 15.6, 33.39], [-3.36, 12.25, 32.96], [-5.48, 14.02, 32.86], [1.76, 8.03, 32.75], [-2.03, 8.76, 31.71], [-8.57, 14.17, 31.6], [3.09, 4.54, 31.5], [-6.63, 12.58, 31.08], [0.38, 9.16, 30.9], [3.01, 6.96, 30.58], [0.48, 6.7, 29.86], [-7.64, 15.78, 29.73], [-10.17, 15.52, 29.03], [-7.62, 13.24, 28.83], [-0.63, 9.81, 28.6], [3.51, 6.54, 28.11], [-3.17, 2.64, 28.05], [-9.74, 8.1, 28.24], [-8.7, 14.25, 26.75], [-1.18, 9.19, 26.13], [-3.57, 10.12, 26.64], [0.11, 7.0, 26.29], [-10.79, 9.15, 26.06], [-3.95, 12.63, 26.47], [-6.14, 12.25, 25.31]], "relaxed_positions_A": [[-12.7, 10.94, 6.59], [-5.88, 12.41, 6.99], [-8.11, 13.7, 7.52], [-8.4, 15.39, 7.71], [-10.2, 9.71, 8.05], [-7.91, 15.83, 9.41], [-10.72, 10.26, 9.67], [-5.83, 11.97, 9.76], [-8.19, 13.2, 10.48], [-10.38, 9.2, 10.98], [-8.02, 12.04, 12.85], [-10.23, 10.37, 13.33], [-7.99, 14.85, 13.98], [-7.7, 13.15, 14.13], [-5.92, 13.05, 14.45], [-8.21, 12.6, 15.77], [-5.4, 12.5, 16.09], [-10.29, 10.8, 16.24], [-7.93, 15.28, 16.9], [-5.72, 13.61, 17.37], [-12.61, 10.73, 19.23], [-5.97, 12.29, 19.61], [-8.19, 13.59, 20.21], [-8.48, 15.27, 20.41], [-10.23, 9.35, 21.16], [-8.04, 15.72, 22.09], [-10.93, 10.17, 22.6], [-5.89, 11.95, 22.2], [-8.38, 13.14, 23.11], [-11.05, 9.23, 24.05], [-3.52, 10.94, 6.59], [-1.29, 6.71, 6.99], [-3.52, 8.0, 7.52], [-3.81, 9.69, 7.71], [-1.01, 9.71, 8.05], [-3.31, 10.13, 9.41], [-1.53, 10.26, 9.67], [-1.24, 6.27, 9.76], [-3.6, 7.5, 10.48], [-1.19, 9.2, 10.98], [-3.42, 6.34, 12.85], [-5.63, 4.67, 13.33], [-3.4, 9.15, 13.98], [-3.11, 7.45, 14.13], [-1.32, 7.35, 14.45], [-3.62, 6.9, 15.77], [-0.81, 6.8, 16.09], [-5.69, 5.1, 16.24], [-3.34, 9.58, 16.9], [-1.13, 7.91, 17.37], [-3.36, 10.55, 19.39], [-1.16, 6.8, 19.8], [-3.42, 7.79, 20.63], [-3.7, 9.49, 20.69], [-0.9, 9.53, 21.15], [-3.2, 10.07, 22.35], [-1.43, 10.28, 22.67], [-1.14, 6.33, 22.74], [-3.52, 7.34, 23.44], [-1.1, 9.39, 24.15], [-8.11, 10.94, 6.59], [-5.88, 6.71, 6.99], [-8.11, 8.0, 7.52], [-8.4, 9.69, 7.71], [-5.61, 9.71, 8.05], [-7.91, 10.13, 9.41], [-6.13, 10.26, 9.67], [-5.83, 6.27, 9.76], [-8.19, 7.5, 10.48], [-5.78, 9.2, 10.98], [-3.42, 12.04, 12.85], [-5.63, 10.37, 13.33], [-7.99, 9.15, 13.98], [-7.7, 7.45, 14.13], [-5.92, 7.35, 14.45], [-8.21, 6.9, 15.77], [-5.4, 6.8, 16.09], [-5.69, 10.8, 16.24], [-7.93, 9.58, 16.9], [-5.72, 7.91, 17.37], [-8.3, 10.65, 19.34], [-5.79, 6.66, 19.73], [-8.14, 7.83, 20.26], [-8.53, 9.48, 20.57], [-5.5, 9.51, 20.92], [-7.86, 9.95, 22.18], [-6.13, 10.26, 22.42], [-5.77, 6.28, 22.57], [-8.21, 7.21, 22.95], [-5.63, 9.38, 23.84], [1.08, 5.24, 6.59], [-10.48, 12.41, 6.99], [1.07, 2.3, 7.52], [0.78, 3.98, 7.71], [-10.2, 15.41, 8.05], [1.28, 4.43, 9.41], [3.06, 4.56, 9.67], [-10.43, 11.97, 9.76], [1.0, 1.8, 10.48], [-10.38, 14.9, 10.98], [-12.61, 12.04, 12.85], [3.55, 4.67, 13.33], [1.2, 3.45, 13.98], [-12.29, 13.15, 14.13], [-10.51, 13.05, 14.45], [-12.81, 12.6, 15.77], [-10.0, 12.5, 16.09], [3.49, 5.1, 16.24], [1.26, 3.88, 16.9], [-10.31, 13.61, 17.37], [1.11, 5.13, 19.18], [-10.58, 12.44, 19.73], [1.03, 2.34, 20.31], [0.77, 4.03, 20.48], [-10.24, 15.46, 20.69], [1.32, 4.65, 22.07], [3.1, 4.52, 22.42], [-10.54, 11.83, 22.57], [1.05, 1.81, 23.68], [-10.5, 14.6, 23.48], [-3.52, 5.24, 6.59], [3.3, 6.71, 6.99], [1.07, 8.0, 7.52], [-3.81, 3.98, 7.71], [-1.01, 4.01, 8.05], [-3.31, 4.43, 9.41], [-1.53, 4.56, 9.67], [3.35, 6.27, 9.76], [1.0, 7.5, 10.48], [-1.19, 3.5, 10.98], [1.17, 6.34, 12.85], [-1.04, 4.67, 13.33], [-3.4, 3.45, 13.98], [1.49, 7.45, 14.13], [-1.32, 1.65, 14.45], [0.98, 6.9, 15.77], [-0.81, 1.1, 16.09], [-1.1, 5.1, 16.24], [-3.34, 3.88, 16.9], [-1.13, 2.21, 17.37], [-3.62, 4.99, 19.32], [3.36, 6.74, 19.76], [1.21, 7.96, 20.53], [-3.73, 3.94, 20.67], [-1.0, 4.26, 20.77], [-3.2, 4.56, 22.28], [-1.38, 4.64, 22.51], [3.52, 6.16, 22.69], [1.29, 7.45, 23.32], [-0.99, 3.27, 23.44], [-10.04, 12.96, 39.46], [-12.33, 12.47, 38.33], [-10.09, 10.66, 38.09], [-2.44, 6.71, 38.22], [1.17, 3.67, 38.17], [-0.68, 5.25, 37.35], [-7.57, 10.96, 37.65], [-11.36, 11.66, 36.2], [-3.8, 5.46, 36.41], [-6.06, 7.35, 36.3], [-1.86, 3.85, 35.74], [-8.83, 11.97, 35.67], [-6.16, 9.8, 35.41], [-8.7, 9.51, 34.69], [-3.01, 7.18, 34.59], [-5.57, 6.93, 33.84], [-2.94, 4.73, 33.54], [-9.71, 12.7, 33.36], [-5.64, 9.35, 32.94], [-7.77, 11.12, 32.84], [-0.53, 5.13, 32.72], [-4.31, 5.86, 31.69], [-10.86, 11.27, 31.57], [0.8, 1.64, 31.48], [-8.91, 9.69, 31.05], [-1.9, 6.26, 30.88], [0.73, 4.1, 30.55], [-1.8, 3.78, 29.87], [-9.97, 12.94, 29.76], [-12.44, 12.57, 29.02], [-9.7, 10.6, 28.74], [-2.84, 6.99, 28.61], [1.22, 3.62, 28.08], [-0.96, 5.35, 28.05], [-7.15, 10.66, 28.23], [-11.07, 11.51, 26.72], [-4.09, 5.59, 27.07], [-5.87, 7.12, 26.13], [-2.3, 4.22, 26.1], [-8.49, 11.66, 26.45], [-5.95, 9.73, 25.74], [-8.39, 9.38, 25.25], [-7.74, 15.81, 39.46], [-10.03, 15.32, 38.33], [-7.8, 13.51, 38.09], [-0.15, 9.56, 38.22], [3.46, 6.52, 38.17], [1.62, 8.1, 37.35], [-5.27, 13.81, 37.65], [-9.07, 14.51, 36.2], [-1.51, 8.31, 36.41], [-3.76, 10.2, 36.3], [0.44, 6.7, 35.74], [-6.53, 14.82, 35.67], [-3.87, 12.65, 35.41], [-6.4, 12.36, 34.69], [-0.72, 10.03, 34.59], [-3.27, 9.78, 33.84], [-0.64, 7.58, 33.54], [-7.42, 15.55, 33.36], [-3.34, 12.2, 32.94], [-5.47, 13.97, 32.84], [1.77, 7.98, 32.72], [-2.02, 8.71, 31.69], [-8.56, 14.12, 31.57], [3.1, 4.49, 31.48], [-6.61, 12.54, 31.05], [0.39, 9.11, 30.88], [2.99, 6.92, 30.54], [0.48, 6.64, 29.81], [-7.61, 15.72, 29.69], [-10.14, 15.44, 29.01], [-7.62, 13.17, 28.77], [-0.6, 9.81, 28.58], [3.55, 6.5, 28.07], [-3.14, 2.59, 28.04], [-9.74, 8.07, 28.2], [-8.73, 14.25, 26.71], [-1.17, 9.25, 26.09], [-3.56, 10.13, 26.51], [0.03, 7.0, 26.27], [-10.79, 9.01, 26.02], [-3.88, 12.7, 26.4], [-6.1, 12.18, 25.26]], "largest_force_eV_per_A": 0.043}, "run_times": ["structure search with the learned potential PET-MAD and D3 (234 atoms): 515 s on 16 vCPUs (Intel Xeon).", "r²SCAN+rVV10 potentials and edges of a bulk crystal in our DFT code (20 atoms): 19 s on 16 vCPUs (AMD EPYC).", "HSE06 band edges of a bulk crystal in our DFT code (20 atoms): 12 s on 60 vCPUs (AMD EPYC).", "r²SCAN+rVV10 relaxation of a slab in our DFT code, 3 runs (84 to 234 atoms): 315 to 2,873 s each on 16 vCPUs (Intel Xeon).", "r²SCAN+rVV10 single point of a slab in our DFT code (234 atoms): 454 s on 60 vCPUs (Intel Xeon).", "r²SCAN+rVV10 single point of a slab in our DFT code, 2 runs (84 to 150 atoms): 150 to 190 s each on 16 vCPUs (Intel Xeon)."]}